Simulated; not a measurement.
{"formula": "LaFeN3", "space_group": "P-1", "property": "magnetic ground state among collinear orders", "method": {"name": "r²SCAN", "program": "dft", "known_error": "On metals of V to Ni other than oxides and halides in our tests, it told rightly whether a magnet has a net moment or is an antiferromagnet in 82 of 96, made strong magnets' net moments 14% too large on average, and gave moments to 13 of 22 that have no magnetic order. Its competing phases and elements may have used any of our builds. Put on one zero, their energies agreed within 0.13 meV per atom in nine of ten, but about one magnetic run in fifty ended in another state."}, "notes": ["The moments are spins alone, and a site's is that within a sphere whose radius is about 0.4 of its atom's shortest bond.", "A label such as N1 counts that element's sites, in the structure's order.", "Plain r²SCAN's moments in the antiferromagnetic metals that we tested were about right where the measured ones are large, but 1 to 2 μB too high where those are about 2 μB or less. Plain r²SCAN also gives moments, small or large, to many metals that have no magnetic order."], "caution": "Some of these results are doubtful; see the notes after them.", "values": {"magnetic_order": "antiferromagnetic", "kind_of_order_is_decided_in_this_method": true, "net_moment_μB_per_formula_unit": 0.0, "site_moments_μB": {"Fe": [2.29, -2.29], "N1": [0.05, -0.05], "N2": [0.08, -0.08]}, "list_of_orders": [{"order": "spins opposed in all of the Fe–Fe pairs at 2.37 Å, none at 3.69 Å, all at 5.05 Å and none at 5.13 Å", "energy_meV_per_magnetic_atom": -173}, {"order": "the ground state's order (spins opposed in all of the Fe–Fe pairs at 2.37 Å, none at 3.69 Å, none at 5.05 Å and half at 5.13 Å)", "energy_meV_per_magnetic_atom": -170}, {"order": "spins opposed in all of the Fe–Fe pairs at 2.37 Å, none at 3.69 Å, all at 5.05 Å and half at 5.13 Å", "energy_meV_per_magnetic_atom": -159}, {"order": "spins opposed in all of the Fe–Fe pairs at 2.37 Å, none at 3.69 Å, none at 5.05 Å and all at 5.13 Å", "energy_meV_per_magnetic_atom": -155}, {"order": "parallel spins", "energy_meV_per_magnetic_atom": 0}]}, "structure": {"cell": {"a": 4.065, "b": 5.432, "c": 6.404, "alpha": 72.73, "beta": 82.2, "gamma": 79.83}, "sites": [["La", "2i", 0.2243, 0.1717, 0.2332], ["Fe", "2i", 0.3606, 0.3914, 0.6682], ["N", "2i", 0.0026, 0.2925, 0.8445], ["N", "2i", 0.3, 0.7291, 0.0871], ["N", "2i", 0.3612, 0.7465, 0.5422]], "relaxed_in": "r²SCAN", "starting_structure": "a guess, made by putting other elements into another crystal's structure, and relaxing or resizing it with learned potentials"}, "ground_state": {"method": "r²SCAN", "program": "dft", "energy_above_hull_meV_per_atom": 150}, "notes_on_the_results": {"notes": ["By their coarse meshes of k-points, the list's energies can be several meV off.", "The crystal's relaxation began in space group C2/m with 10 atoms in the primitive cell, and didn't keep that symmetry.", "Spins are opposed in all of the Fe–Fe pairs at 2.37 Å. The spins form (1 0 −1) layers 1.2 to 2.0 Å apart, two up and two down.", "No state is clearly lower than this one, of those found from 36 collinear starts. The list's distances and energies, per Fe, are from rougher runs with fewer k-points, on one structure close to the final one. With the two compared states relaxed and with the full k-points, this state lies 33 meV per Fe below parallel spins. With the full k-points, and relaxed, the order that promised the most (at −173 in the rougher runs) lies 3.9 meV per Fe below this state. The list leaves out further states, from −64 up.", "Parallel spins gain 57 meV per Fe by a distortion that changes the crystal's symmetry, to which an opposed order led, and the comparison allows for that.", "The ground state's bands, in r²SCAN, touch or overlap only slightly, and that functional can close a real gap."]}}